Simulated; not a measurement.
{"material": "P2₁/c NdS₂(100) on P4/nmm CaHI(001)", "family": "junctions of semiconductors and insulators", "design": {"substrate": "CaHI", "film": "NdS2", "fit": 1}, "method": "One abrupt interface between two stoichiometric slabs in vacuum, at 0 K, with the film strained to the substrate. Indices are on the axes of each space group's standard setting. Each crystal was relaxed beforehand in r²SCAN+rVV10 in VASP. The learned potential PET-MAD ranked its faces and endings, and with D3 chose the arrangement, and but for magnetic metals and some other magnets set the film's thinning and inner displacements and each slab's far face, which DFT holds as they are. r²SCAN+rVV10 in our DFT code (PAW, 480 eV, dipole correction) relaxed up to 6 Å on each side of the interface, and the same atoms of each slab alone, for up to three pairs of endings. The values are those of the pair with the highest work of separation less the cost of its two cuts, which is the potential's less what the bare slabs gain in DFT. Band edges are those of the unstrained bulk crystals in HSE06, plus any spin–orbit shift from r²SCAN in VASP, lined up by the atoms' potentials in each slab's middle, and followed to the interface along any field there.", "check_against_measurements": {"summary": "The valence offsets were compared with published measurements on 103 pairs, whatever face was measured, and the conduction offsets on 40, many of them derived from measured gaps. They were 0.91 and 0.93 eV off (root mean square). Half of the valence offsets were within 0.38 eV, but 19 missed by over 1 eV, and the worst by 3.9 eV. Sorted afterwards, those with a face that is said to be made neutral by a partly filled plane, or with a warning of a field, did no better than predicting no change, and those with a gap of over 6 eV were about 1.2 eV off. The work and the dipole are unchecked. About a fifth of the library was added after this comparison: most of its magnets, ordered alloys and semimetals, every crystal of over 24 atoms, and those with Pr, Nd or a noble gas.", "properties": {"valence offset": {"bar": "missed, with a mean error in a change of 0.92 eV, against a bar of 0.35 and 1.76 for predicting no change", "least_change_taken_as_resolved": "0.95 eV"}, "conduction offset": {"bar": "missed, with a mean error in a change of 0.70 eV, against a bar of 0.35 and 1.42 for predicting no change", "least_change_taken_as_resolved": "0.95 eV"}}}, "warnings": ["The 4f electrons of Nd are held in the core, as for a trivalent atom, by pslibrary's PAW files with an added f projector that was set by agreement with VASP.", "In real NdS₂, 4f levels can lie inside this gap, which may then be narrower, and neither code has them.", "Nothing tests how far the two crystals would react in time, or whether this interface could be grown. Other faces, endings or oxygen contents can give very different values."], "substrate": {"formula": "CaHI", "space_group": "P4/nmm", "lattice_lengths_A": [4.012, 4.012, 8.758], "face": "(001)", "cells_in_the_ending": 1, "outer_planes_before_relaxing": "I, Ca at 1.6 Å, H₂ at 2.8 Å", "on_the_relaxed_bare_face": "each element's outermost atom lies at a depth of 0.0 Å for I, 1.6 Å for Ca and 2.8 Å for H", "hse06_gap_eV": 3.91, "r2scan_rvv10_gap_without_spin_orbit_coupling_eV": 3.6, "spin_orbit_coupling_included": true, "bare_ionisation_energy_eV": 6.6, "bare_electron_affinity_eV": 2.68}, "film": {"formula": "NdS2", "space_group": "P2_1/c", "lattice_lengths_A": [8.099, 4.035, 8.038], "face": "(100)", "cells_in_the_ending": 1, "outer_planes_before_relaxing": "S₂, Nd₂ at 0.7 Å, S₄ at 3.0 Å", "on_the_relaxed_bare_face": "each element's outermost atom lies at a depth of 0.0 Å for S and 0.8 Å for Nd", "note": "The lattice lengths are the unstrained crystal's, and the bare levels the strained film's.", "hse06_gap_eV": 1.02, "r2scan_rvv10_gap_without_spin_orbit_coupling_eV": 0.57, "spin_orbit_coupling_included": true, "bare_ionisation_energy_eV": 6.0, "bare_electron_affinity_eV": 4.98}, "fit": "1 cell of NdS₂(100) on 2 of CaHI(001), with [010] along [100], in 32.2 Å² and 72 atoms; the film is strained by −0.2% and −0.6% in the plane and +0.3% along its normal", "values": {"valence_offset_eV": 1.26, "conduction_offset_eV": -1.64, "work_of_separation_J_per_m2": 0.46, "shortest_distance_across_A": 3.51, "interface_dipole_eV": 0.66, "alignment": "straddling (type I), with the lower conduction edge in NdS₂ and the higher valence edge in NdS₂"}, "standard_errors": {}, "definitions": {"valence_offset_eV": "The film's valence edge less the substrate's.", "conduction_offset_eV": "The film's conduction edge less the substrate's.", "work_of_separation_J_per_m2": "The energy to part the interface into two relaxed slabs, with the film still strained.", "shortest_distance_across_A": "The shortest distance between an atom of the substrate and one of the film.", "interface_dipole_eV": "How far joining raises the film's levels against the substrate's, from where a common vacuum level puts them."}, "search": ["the learned potential PET-MAD, with D3's dispersion, relaxed 32 placings, and has a work of separation of 0.43 J/m² for this one", "CaHI ends, before relaxing and in one cell of its face, in I, Ca at 1.6 Å, H₂ at 2.8 Å", "NdS₂ ends, before relaxing and in one cell of its face, in S₂, Nd₂ at 0.7 Å, S₄ at 3.0 Å", "the potential has no spin, and was given La in place of Nd"], "other_endings": [], "bonding": "shortest distance across 3.51 Å (Nd–I, the film's atom first); contacts within 1.17 times their covalent radii and 0.7 Å of both atoms' shortest: Nd–I 6.2 per nm² at 3.51 Å", "structure": {"cell_A": [[4.012, 0.0, 0.0], [0.0, 8.023, 0.0], [0.0, 0.0, 61.44]], "symbols": "I Ca H H Ca I I Ca H H Ca I I Ca H H Ca I I Ca H H Ca I I Ca H H Ca I I Ca H H Ca I S S Nd Nd S S S S Nd Nd S S S S Nd Nd S S S S Nd Nd S S S S Nd Nd S S S S Nd Nd S S", "substrate_atoms": 36, "positions_from_the_learned_potential_A": [[2.01, 8.02, 6.56], [0.0, 2.0, 8.16], [0.0, 8.02, 9.37], [2.0, 2.01, 9.37], [2.01, 0.0, 10.58], [0.0, 2.01, 12.15], [2.01, 0.0, 15.34], [0.0, 2.01, 16.91], [0.0, 0.0, 18.12], [2.01, 2.01, 18.12], [2.01, 0.0, 19.34], [0.0, 2.01, 20.91], [2.01, 0.0, 24.1], [4.01, 2.01, 25.66], [0.0, 0.0, 26.86], [2.0, 2.01, 26.86], [2.01, 0.0, 28.08], [0.0, 2.01, 29.56], [2.01, 4.01, 6.56], [0.0, 6.02, 8.16], [0.0, 4.01, 9.37], [2.0, 6.02, 9.37], [2.01, 4.01, 10.58], [0.0, 6.02, 12.15], [2.01, 4.01, 15.34], [0.0, 6.02, 16.91], [0.0, 4.01, 18.12], [2.01, 6.02, 18.12], [2.01, 4.01, 19.34], [0.0, 6.02, 20.91], [2.01, 4.01, 24.1], [4.01, 6.02, 25.66], [4.01, 4.01, 26.86], [2.01, 6.02, 26.86], [2.01, 4.01, 28.08], [0.0, 6.02, 29.56], [0.07, 6.0, 54.87], [3.96, 1.98, 54.88], [2.18, 4.04, 54.03], [1.85, 0.03, 54.04], [0.39, 3.85, 51.78], [3.63, 7.86, 51.79], [1.63, 2.14, 51.75], [2.39, 6.15, 51.75], [3.87, 1.96, 49.48], [0.16, 5.97, 49.47], [1.97, 8.01, 48.73], [2.05, 4.0, 48.73], [0.05, 6.03, 46.57], [3.97, 2.01, 46.57], [2.16, 4.06, 45.82], [1.86, 0.04, 45.82], [0.38, 3.85, 43.6], [3.65, 7.86, 43.6], [1.65, 2.16, 43.57], [2.38, 6.17, 43.57], [3.87, 1.96, 41.35], [0.16, 5.97, 41.35], [1.97, 8.01, 40.6], [2.05, 4.0, 40.6], [0.05, 6.02, 38.44], [3.97, 2.01, 38.45], [2.16, 4.05, 37.7], [1.86, 0.04, 37.7], [0.38, 3.87, 35.42], [3.63, 7.88, 35.42], [1.63, 2.16, 35.39], [2.39, 6.17, 35.38], [3.86, 1.96, 33.13], [0.16, 5.97, 33.13], [1.96, 0.0, 32.3], [2.06, 4.01, 32.3]], "relaxed_positions_A": [[2.01, 8.02, 6.56], [0.0, 2.0, 8.16], [0.0, 8.02, 9.37], [2.0, 2.01, 9.37], [2.01, 0.0, 10.58], [0.0, 2.01, 12.15], [2.01, 0.0, 15.34], [0.0, 2.01, 16.91], [0.0, 0.0, 18.12], [2.01, 2.01, 18.12], [2.01, 0.0, 19.34], [0.0, 2.01, 20.91], [2.01, 0.0, 24.1], [4.01, 2.01, 25.67], [0.0, 0.0, 26.89], [2.0, 2.01, 26.89], [2.01, 0.0, 28.11], [0.0, 2.01, 29.61], [2.01, 4.01, 6.56], [0.0, 6.02, 8.16], [0.0, 4.01, 9.37], [2.0, 6.02, 9.37], [2.01, 4.01, 10.58], [0.0, 6.02, 12.15], [2.01, 4.01, 15.34], [0.0, 6.02, 16.91], [0.0, 4.01, 18.12], [2.01, 6.02, 18.12], [2.01, 4.01, 19.34], [0.0, 6.02, 20.91], [2.01, 4.01, 24.1], [4.01, 6.02, 25.67], [4.01, 4.01, 26.89], [2.01, 6.02, 26.89], [2.01, 4.01, 28.11], [0.0, 6.02, 29.62], [0.07, 5.99, 54.75], [3.95, 1.98, 54.75], [2.17, 4.04, 53.91], [1.85, 0.02, 53.91], [0.39, 3.85, 51.66], [3.63, 7.86, 51.66], [1.63, 2.14, 51.63], [2.39, 6.15, 51.63], [3.86, 1.96, 49.35], [0.15, 5.97, 49.35], [1.97, 8.01, 48.6], [2.05, 4.0, 48.6], [0.04, 6.02, 46.45], [3.97, 2.01, 46.45], [2.16, 4.05, 45.7], [1.86, 0.04, 45.7], [0.37, 3.85, 43.48], [3.65, 7.86, 43.48], [1.64, 2.16, 43.44], [2.38, 6.17, 43.45], [3.86, 1.96, 41.23], [0.15, 5.97, 41.23], [1.97, 8.01, 40.48], [2.05, 4.0, 40.48], [0.04, 6.02, 38.32], [3.97, 2.01, 38.32], [2.16, 4.05, 37.57], [1.86, 0.04, 37.57], [0.37, 3.88, 35.36], [3.65, 7.89, 35.36], [1.62, 2.14, 35.32], [2.39, 6.15, 35.32], [3.84, 1.95, 33.12], [0.18, 5.96, 33.12], [1.95, 0.0, 32.29], [2.06, 4.01, 32.29]], "largest_force_eV_per_A": 0.019}, "run_times": ["structure search with the learned potential PET-MAD and D3 (72 atoms): 77 s on 16 vCPUs (Intel Xeon).", "r²SCAN+rVV10 potentials and edges of a bulk crystal in our DFT code, 2 runs (6 to 12 atoms): 4 to 9 s each on 16 vCPUs (AMD EPYC).", "HSE06 band edges of a bulk crystal in our DFT code (6 atoms): 10 s on 16 vCPUs (AMD EPYC).", "HSE06 band edges of a bulk crystal in our DFT code (12 atoms): 29 s on 16 vCPUs (AMD EPYC).", "r²SCAN+rVV10 relaxation of a slab in our DFT code, 3 runs (36 to 72 atoms): 45 to 148 s each on 16 vCPUs (Intel Xeon).", "r²SCAN+rVV10 single point of a slab in our DFT code, 3 runs (36 to 72 atoms): 39 to 161 s each on 16 vCPUs (Intel Xeon)."]}